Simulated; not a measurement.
{"series": "Thermal ALD from Ni(tmeda)Cl2 and SiH2I2", "what_changes": "the film or its face", "about": "These values are gathered from the members' own records, and the series may have further members that aren't given here. A pair of members is compared in the methods that have both. The methods disagree on it if two put it in opposite orders, each by more than any stated margin, and it's otherwise too close to tell if one is within that margin. Signs are counted likewise. A percentage is null where the mean size is within the margin. Agreement between methods doesn't show that they're right.", "quantities": [{"quantity": "the lowest temperature at which the film grows, limited or not, in K", "methods_and_checks": ["Our own mean-field simulations of thermal ALD on one face of the film, every 25 °C from 50 to 650 °C, with rate constants from plane-wave DFT: rev-vdW-DF2's structures and vibrations, and each functional's single points. The model has only the film's own surface and buries free carbon only where a quantity says so, so it can miss the decomposition that ends a real window. It assumes that by-products never return, so that an uphill cycle can run, that a dose of Si or B limits itself, and that just one layer of a compound film can react in a cycle, and mixes freely. It also assumes that H and a co-reactant's own species don't crowd the precursor's, though in DFT's layers they do. Many windows rest on that, so a note gives rev-vdW-DF2's value with shared crowding where it differs. Each cycle has its own list of steps, whose choice can change a carbon-bearing precursor's growth hundreds of times, and decide whether there is any. A full layer can jam, since a step's products need their whole size in it, which can give a false lack of growth. Growth can be very sensitive to those sizes: making one residue 7% smaller cut one cycle's a hundredfold, and giving fragments that differ only in H their own sizes, in place of one, moved some onsets by over 200 K, in several functionals alike. Growth counts as the film's where it's near its composition, the precursor doesn't go on depositing with its residues, and no one foreign solid stays favoured, with over one atom a nm² of its foreign elements on the face, through all the doses (in unlimited growth, the precursor's) of the last cycle, or of most of the last ones where they swing. One usually is after some dose, so a real film may be impure. Growth doesn't count as self-limited where a longer dose of the precursor, or of a co-reactant with Al or Zn, was found to raise the deposit steeply, to several layers. All four functionals put every checked deposition from a halide, a carbonyl or RuO4 too far uphill, by about half of its enthalpy's mean size, so a lack of growth, or etching, may be false even where they agree. This model missed our pass mark against published processes (70% of each outcome right, and temperatures within 50 K, better than guessing their median and 75% in order). So did an earlier version, whose cases guided its changes. It ran at its own doses, on flat faces, and is fitted to no case, but wasn't built blind to any. Growth counted, self-limited or not, at any temperature that the paper tried, unless one foreign solid stayed favoured. The figures are rev-vdW-DF2's. Its new cases are too few for a pass. Of 6 processes that grew the metal, it grew it in 3, but all of those are just old cases with one more dose. In 6 that grew an oxide or a nitride, it grew no metal, but nothing else either. For 7 precursors, its temperatures of decomposition were a mean 219 K from the published ones (42% of the absolute temperature; +162 K with its sign), or 120 K (23%; +40 K) if their carbon can become graphite, against 85 K for guessing their median. Many of the published ones are only upper bounds, and one is disputed. On the old cases, which are no test of the changes, it grew the metal in 19 of the 24 that did (RPBE in 4, and rev-vdW-DF2 in 2 if every adsorbate crowds every other), and wrongly in 3 of the 11 that didn't. It was off by 78 K (16%; +58 K) in 18 lowest reported temperatures of growth, against 47 K for guessing, and by 267 K (50%; +255 K) in 8 of decomposition, or 126 K (24%; +37 K) with graphite, against 86 K. Temperatures outside 50 to 650 °C count as those ends, and without graphite 9 of the 15 precursors didn't decompose below 650 °C. Most of the processes that grew the metal burn the ligands of Ru, Rh or Ir, and none confirms the model's growth from a chloride, or of a silicide or an aluminide. The model also missed our pass mark on published processes for Co, Cu, Ni, Pt, W and four nitrides, with no silicide or aluminide among them. They were listed beforehand, but the model was then changed after runs on closely related cycles, and a few weren't calculated. In rev-vdW-DF2 it grew the metal in 13 of 15 that did (7 if every adsorbate crowds every other, and 4 in RPBE), though two of those were only a Cu precursor's own decomposition. The count stayed at 13 until more of nitrogen's steps were added, which made it 14, but that came after these results had been seen, so the gain is no test. It grew the metal in just 2 of 12 more that had been set aside as poorer tests. It grew a conducting nitride in 2 of 10 that did, and only from 450 °C. Of 28 that gave an oxide, another nitride or nothing, it wrongly grew the conductor in 11 (4 with that crowding), and nothing in 14. With O₂ or O₃ as the only co-reactant, all 12 processes of Co, Cu, Ni and W really gave oxides, but it gave the metal in 7. It was off by a mean 122 K (23% of the absolute temperature; +89 K with its sign) in 11 lowest reported temperatures of growth, most of all on the nitrides, against 79 K for guessing their median. In 11 temperatures of decomposition, many only bounds and none on Cu or Ni, it was off by 264 K (51%; +264 K), or 135 K (26%; +84 K) with graphite, against 66 K. Those figures count as 650 °C the 2 that didn't grow below that, and the 7 that didn't decompose (1 with graphite)."], "members": [{"member": "NiSi(010)", "note": "At 275 °C in rev-vdW-DF2; 300 °C in optB88-vdW; 275 °C in RPBE the deposit's ratio of Si to Ni is over an eighth off 1, so some or all of it is another silicide or the metal, though it counts as NiSi. Any metal from the precursor by itself grows at this compound face's rates, though it would soon cover the face, so such growth may be false. The precursor's carbon has no sink in the model's main runs, so any that stays shuts the face, and limits the growth by assumption. A lack of deposition by the precursor alone, or a window's upper end, is therefore no sign that it's stable. Each functional takes free Ni(tmeda)Cl2 at its own lowest spin, with 0 unpaired electrons in rev-vdW-DF2, but 2 in r²SCAN+rVV10 and 2 in RPBE. On the face they all began from rev-vdW-DF2's spin, so one that favours another may bind it too weakly, by up to several tenths of an eV. In rev-vdW-DF2 at 175 to 400 °C a dose converts or removes nearly all of the main solid in the one layer within reach, so with a deeper reach it might go on. Near or below the simulated amounts of Ni*, DFT's layers rebuild the face or react, so their saturation is unsure, and a real face may go on reacting.", "rev-vdW-DF2": 448.0, "r²SCAN+rVV10": 498.0, "optB88-vdW": 473.0, "RPBE": 548.0}, {"member": "NiSi(111)", "note": "With shared crowding, 623 K. At 325 and 475 °C in rev-vdW-DF2; 325 and 400 °C in r²SCAN+rVV10; 350 and 475 °C in optB88-vdW; 525 and 625 °C in RPBE the deposit's ratio of Si to Ni is over an eighth off 1, so some or all of it is another silicide or the metal, though it counts as NiSi. Any metal from the precursor by itself grows at this compound face's rates, though it would soon cover the face, so such growth may be false. The precursor's carbon has no sink in the model's main runs, so any that stays shuts the face, and limits the growth by assumption. A lack of deposition by the precursor alone, or a window's upper end, is therefore no sign that it's stable. In the other limit, if its carbon can also become graphite with no barrier, which may be too easy, the precursor alone first goes on depositing at 650 °C in rev-vdW-DF2. Each functional takes free Ni(tmeda)Cl2 at its own lowest spin, with 0 unpaired electrons in rev-vdW-DF2, but 2 in r²SCAN+rVV10 and 2 in RPBE. On the face they all began from rev-vdW-DF2's spin, so one that favours another may bind it too weakly, by up to several tenths of an eV. In rev-vdW-DF2 at 350 to 400 °C a dose converts or removes nearly all of the main solid in the one layer within reach, so with a deeper reach it might go on.", "rev-vdW-DF2": 598.0, "r²SCAN+rVV10": 598.0, "optB88-vdW": 623.0, "RPBE": 798.0}, {"member": "NiSi₂(111)", "note": "None up to 923 K in RPBE. With shared crowding, 723 K. Any metal from the precursor by itself grows at this compound face's rates, though it would soon cover the face, so such growth may be false. The precursor's carbon has no sink in the model's main runs, so any that stays shuts the face, and limits the growth by assumption. A lack of deposition by the precursor alone, or a window's upper end, is therefore no sign that it's stable. In the other limit, if its carbon can also become graphite with no barrier, which may be too easy, the precursor alone first goes on depositing at 575 °C in rev-vdW-DF2. Each functional takes free Ni(tmeda)Cl2 at its own lowest spin, with 0 unpaired electrons in rev-vdW-DF2, but 2 in r²SCAN+rVV10 and 2 in RPBE. On the face they all began from rev-vdW-DF2's spin, so one that favours another may bind it too weakly, by up to several tenths of an eV. Near or below the simulated amounts of Ni* and Cl*, DFT's layers rebuild the face or react, so their saturation is unsure, and a real face may go on reacting.", "r²SCAN+rVV10": 798.0, "optB88-vdW": 723.0}, {"member": "δ-Ni₂Si(100)", "note": "None up to 923 K in rev-vdW-DF2, r²SCAN+rVV10, optB88-vdW and RPBE. Any metal from the precursor by itself grows at this compound face's rates, though it would soon cover the face, so such growth may be false. The precursor's carbon has no sink in the model's main runs, so any that stays shuts the face, and limits the growth by assumption. A lack of deposition by the precursor alone, or a window's upper end, is therefore no sign that it's stable. In the other limit, if its carbon can also become graphite with no barrier, which may be too easy, the precursor alone first goes on depositing at 350 °C in rev-vdW-DF2. NiCl2 leaves as fast as its vapour pressure in the model allows at 350 to 375 °C in r²SCAN+rVV10. That rate is an upper bound, and the pressure can be several powers of ten off, so any etching, onset or end of growth there is unsure. Each functional takes free Ni(tmeda)Cl2 at its own lowest spin, with 0 unpaired electrons in rev-vdW-DF2, but 2 in r²SCAN+rVV10 and 2 in RPBE. On the face they all began from rev-vdW-DF2's spin, so one that favours another may bind it too weakly, by up to several tenths of an eV. At 50 °C in r²SCAN+rVV10 the cycles don't settle, but swing, and their mean is given. Such swings need the model's uniform layer, and may not be real. In rev-vdW-DF2 at 50 to 400 °C a dose converts or removes nearly all of the main solid in the one layer within reach, so with a deeper reach it might go on. Near or below the simulated amounts of Si*, DFT's layers rebuild the face or react, so their saturation is unsure, and a real face may go on reacting."}]}, {"quantity": "the lowest temperature at which the precursor by itself goes on depositing its metal, or a carbide, nitride, oxide or phosphide of it, in K", "methods_and_checks": ["Our own mean-field simulations of thermal ALD on one face of the film, every 25 °C from 50 to 650 °C, with rate constants from plane-wave DFT: rev-vdW-DF2's structures and vibrations, and each functional's single points. The model has only the film's own surface and buries free carbon only where a quantity says so, so it can miss the decomposition that ends a real window. It assumes that by-products never return, so that an uphill cycle can run, that a dose of Si or B limits itself, and that just one layer of a compound film can react in a cycle, and mixes freely. It also assumes that H and a co-reactant's own species don't crowd the precursor's, though in DFT's layers they do. Many windows rest on that, so a note gives rev-vdW-DF2's value with shared crowding where it differs. Each cycle has its own list of steps, whose choice can change a carbon-bearing precursor's growth hundreds of times, and decide whether there is any. A full layer can jam, since a step's products need their whole size in it, which can give a false lack of growth. Growth can be very sensitive to those sizes: making one residue 7% smaller cut one cycle's a hundredfold, and giving fragments that differ only in H their own sizes, in place of one, moved some onsets by over 200 K, in several functionals alike. Growth counts as the film's where it's near its composition, the precursor doesn't go on depositing with its residues, and no one foreign solid stays favoured, with over one atom a nm² of its foreign elements on the face, through all the doses (in unlimited growth, the precursor's) of the last cycle, or of most of the last ones where they swing. One usually is after some dose, so a real film may be impure. Growth doesn't count as self-limited where a longer dose of the precursor, or of a co-reactant with Al or Zn, was found to raise the deposit steeply, to several layers. All four functionals put every checked deposition from a halide, a carbonyl or RuO4 too far uphill, by about half of its enthalpy's mean size, so a lack of growth, or etching, may be false even where they agree. This model missed our pass mark against published processes (70% of each outcome right, and temperatures within 50 K, better than guessing their median and 75% in order). So did an earlier version, whose cases guided its changes. It ran at its own doses, on flat faces, and is fitted to no case, but wasn't built blind to any. Growth counted, self-limited or not, at any temperature that the paper tried, unless one foreign solid stayed favoured. The figures are rev-vdW-DF2's. Its new cases are too few for a pass. Of 6 processes that grew the metal, it grew it in 3, but all of those are just old cases with one more dose. In 6 that grew an oxide or a nitride, it grew no metal, but nothing else either. For 7 precursors, its temperatures of decomposition were a mean 219 K from the published ones (42% of the absolute temperature; +162 K with its sign), or 120 K (23%; +40 K) if their carbon can become graphite, against 85 K for guessing their median. Many of the published ones are only upper bounds, and one is disputed. On the old cases, which are no test of the changes, it grew the metal in 19 of the 24 that did (RPBE in 4, and rev-vdW-DF2 in 2 if every adsorbate crowds every other), and wrongly in 3 of the 11 that didn't. It was off by 78 K (16%; +58 K) in 18 lowest reported temperatures of growth, against 47 K for guessing, and by 267 K (50%; +255 K) in 8 of decomposition, or 126 K (24%; +37 K) with graphite, against 86 K. Temperatures outside 50 to 650 °C count as those ends, and without graphite 9 of the 15 precursors didn't decompose below 650 °C. Most of the processes that grew the metal burn the ligands of Ru, Rh or Ir, and none confirms the model's growth from a chloride, or of a silicide or an aluminide. The model also missed our pass mark on published processes for Co, Cu, Ni, Pt, W and four nitrides, with no silicide or aluminide among them. They were listed beforehand, but the model was then changed after runs on closely related cycles, and a few weren't calculated. In rev-vdW-DF2 it grew the metal in 13 of 15 that did (7 if every adsorbate crowds every other, and 4 in RPBE), though two of those were only a Cu precursor's own decomposition. The count stayed at 13 until more of nitrogen's steps were added, which made it 14, but that came after these results had been seen, so the gain is no test. It grew the metal in just 2 of 12 more that had been set aside as poorer tests. It grew a conducting nitride in 2 of 10 that did, and only from 450 °C. Of 28 that gave an oxide, another nitride or nothing, it wrongly grew the conductor in 11 (4 with that crowding), and nothing in 14. With O₂ or O₃ as the only co-reactant, all 12 processes of Co, Cu, Ni and W really gave oxides, but it gave the metal in 7. It was off by a mean 122 K (23% of the absolute temperature; +89 K with its sign) in 11 lowest reported temperatures of growth, most of all on the nitrides, against 79 K for guessing their median. In 11 temperatures of decomposition, many only bounds and none on Cu or Ni, it was off by 264 K (51%; +264 K), or 135 K (26%; +84 K) with graphite, against 66 K. Those figures count as 650 °C the 2 that didn't grow below that, and the 7 that didn't decompose (1 with graphite)."], "members": [{"member": "NiSi(010)", "note": "Any metal from the precursor by itself grows at this compound face's rates, though it would soon cover the face, so such growth may be false. The precursor's carbon has no sink in the model's main runs, so any that stays shuts the face, and limits the growth by assumption. A lack of deposition by the precursor alone, or a window's upper end, is therefore no sign that it's stable. Each functional takes free Ni(tmeda)Cl2 at its own lowest spin, with 0 unpaired electrons in rev-vdW-DF2, but 2 in r²SCAN+rVV10 and 2 in RPBE. On the face they all began from rev-vdW-DF2's spin, so one that favours another may bind it too weakly, by up to several tenths of an eV. Near or below the simulated amounts of Ni*, DFT's layers rebuild the face or react, so their saturation is unsure, and a real face may go on reacting."}, {"member": "NiSi(111)", "note": "No temperature can be given in r²SCAN+rVV10 and RPBE. With shared crowding, 898 K. Any metal from the precursor by itself grows at this compound face's rates, though it would soon cover the face, so such growth may be false. The precursor's carbon has no sink in the model's main runs, so any that stays shuts the face, and limits the growth by assumption. A lack of deposition by the precursor alone, or a window's upper end, is therefore no sign that it's stable. In the other limit, if its carbon can also become graphite with no barrier, which may be too easy, the precursor alone first goes on depositing at 650 °C in rev-vdW-DF2. Each functional takes free Ni(tmeda)Cl2 at its own lowest spin, with 0 unpaired electrons in rev-vdW-DF2, but 2 in r²SCAN+rVV10 and 2 in RPBE. On the face they all began from rev-vdW-DF2's spin, so one that favours another may bind it too weakly, by up to several tenths of an eV.", "rev-vdW-DF2": 923.0, "optB88-vdW": 873.0}, {"member": "NiSi₂(111)", "note": "With shared crowding, 898 K. Any metal from the precursor by itself grows at this compound face's rates, though it would soon cover the face, so such growth may be false. The precursor's carbon has no sink in the model's main runs, so any that stays shuts the face, and limits the growth by assumption. A lack of deposition by the precursor alone, or a window's upper end, is therefore no sign that it's stable. In the other limit, if its carbon can also become graphite with no barrier, which may be too easy, the precursor alone first goes on depositing at 575 °C in rev-vdW-DF2. Each functional takes free Ni(tmeda)Cl2 at its own lowest spin, with 0 unpaired electrons in rev-vdW-DF2, but 2 in r²SCAN+rVV10 and 2 in RPBE. On the face they all began from rev-vdW-DF2's spin, so one that favours another may bind it too weakly, by up to several tenths of an eV. Near or below the simulated amounts of Ni* and Cl*, DFT's layers rebuild the face or react, so their saturation is unsure, and a real face may go on reacting.", "rev-vdW-DF2": 848.0, "r²SCAN+rVV10": 848.0, "optB88-vdW": 848.0, "RPBE": 723.0}, {"member": "δ-Ni₂Si(100)", "note": "With shared crowding, 673 K. Any metal from the precursor by itself grows at this compound face's rates, though it would soon cover the face, so such growth may be false. The precursor's carbon has no sink in the model's main runs, so any that stays shuts the face, and limits the growth by assumption. A lack of deposition by the precursor alone, or a window's upper end, is therefore no sign that it's stable. In the other limit, if its carbon can also become graphite with no barrier, which may be too easy, the precursor alone first goes on depositing at 350 °C in rev-vdW-DF2. NiCl2 leaves as fast as its vapour pressure in the model allows at 350 to 375 °C in r²SCAN+rVV10. That rate is an upper bound, and the pressure can be several powers of ten off, so any etching, onset or end of growth there is unsure. Each functional takes free Ni(tmeda)Cl2 at its own lowest spin, with 0 unpaired electrons in rev-vdW-DF2, but 2 in r²SCAN+rVV10 and 2 in RPBE. On the face they all began from rev-vdW-DF2's spin, so one that favours another may bind it too weakly, by up to several tenths of an eV.", "rev-vdW-DF2": 623.0, "r²SCAN+rVV10": 723.0, "optB88-vdW": 673.0, "RPBE": 848.0}]}, {"quantity": "the lowest temperature at which one dose of the precursor by itself leaves a C atom a nm² in broken ligands, in K", "methods_and_checks": ["Our own mean-field simulations of thermal ALD on one face of the film, every 25 °C from 50 to 650 °C, with rate constants from plane-wave DFT: rev-vdW-DF2's structures and vibrations, and each functional's single points. The model has only the film's own surface and buries free carbon only where a quantity says so, so it can miss the decomposition that ends a real window. It assumes that by-products never return, so that an uphill cycle can run, that a dose of Si or B limits itself, and that just one layer of a compound film can react in a cycle, and mixes freely. It also assumes that H and a co-reactant's own species don't crowd the precursor's, though in DFT's layers they do. Many windows rest on that, so a note gives rev-vdW-DF2's value with shared crowding where it differs. Each cycle has its own list of steps, whose choice can change a carbon-bearing precursor's growth hundreds of times, and decide whether there is any. A full layer can jam, since a step's products need their whole size in it, which can give a false lack of growth. Growth can be very sensitive to those sizes: making one residue 7% smaller cut one cycle's a hundredfold, and giving fragments that differ only in H their own sizes, in place of one, moved some onsets by over 200 K, in several functionals alike. Growth counts as the film's where it's near its composition, the precursor doesn't go on depositing with its residues, and no one foreign solid stays favoured, with over one atom a nm² of its foreign elements on the face, through all the doses (in unlimited growth, the precursor's) of the last cycle, or of most of the last ones where they swing. One usually is after some dose, so a real film may be impure. Growth doesn't count as self-limited where a longer dose of the precursor, or of a co-reactant with Al or Zn, was found to raise the deposit steeply, to several layers. All four functionals put every checked deposition from a halide, a carbonyl or RuO4 too far uphill, by about half of its enthalpy's mean size, so a lack of growth, or etching, may be false even where they agree. This model missed our pass mark against published processes (70% of each outcome right, and temperatures within 50 K, better than guessing their median and 75% in order). So did an earlier version, whose cases guided its changes. It ran at its own doses, on flat faces, and is fitted to no case, but wasn't built blind to any. Growth counted, self-limited or not, at any temperature that the paper tried, unless one foreign solid stayed favoured. The figures are rev-vdW-DF2's. Its new cases are too few for a pass. Of 6 processes that grew the metal, it grew it in 3, but all of those are just old cases with one more dose. In 6 that grew an oxide or a nitride, it grew no metal, but nothing else either. For 7 precursors, its temperatures of decomposition were a mean 219 K from the published ones (42% of the absolute temperature; +162 K with its sign), or 120 K (23%; +40 K) if their carbon can become graphite, against 85 K for guessing their median. Many of the published ones are only upper bounds, and one is disputed. On the old cases, which are no test of the changes, it grew the metal in 19 of the 24 that did (RPBE in 4, and rev-vdW-DF2 in 2 if every adsorbate crowds every other), and wrongly in 3 of the 11 that didn't. It was off by 78 K (16%; +58 K) in 18 lowest reported temperatures of growth, against 47 K for guessing, and by 267 K (50%; +255 K) in 8 of decomposition, or 126 K (24%; +37 K) with graphite, against 86 K. Temperatures outside 50 to 650 °C count as those ends, and without graphite 9 of the 15 precursors didn't decompose below 650 °C. Most of the processes that grew the metal burn the ligands of Ru, Rh or Ir, and none confirms the model's growth from a chloride, or of a silicide or an aluminide. The model also missed our pass mark on published processes for Co, Cu, Ni, Pt, W and four nitrides, with no silicide or aluminide among them. They were listed beforehand, but the model was then changed after runs on closely related cycles, and a few weren't calculated. In rev-vdW-DF2 it grew the metal in 13 of 15 that did (7 if every adsorbate crowds every other, and 4 in RPBE), though two of those were only a Cu precursor's own decomposition. The count stayed at 13 until more of nitrogen's steps were added, which made it 14, but that came after these results had been seen, so the gain is no test. It grew the metal in just 2 of 12 more that had been set aside as poorer tests. It grew a conducting nitride in 2 of 10 that did, and only from 450 °C. Of 28 that gave an oxide, another nitride or nothing, it wrongly grew the conductor in 11 (4 with that crowding), and nothing in 14. With O₂ or O₃ as the only co-reactant, all 12 processes of Co, Cu, Ni and W really gave oxides, but it gave the metal in 7. It was off by a mean 122 K (23% of the absolute temperature; +89 K with its sign) in 11 lowest reported temperatures of growth, most of all on the nitrides, against 79 K for guessing their median. In 11 temperatures of decomposition, many only bounds and none on Cu or Ni, it was off by 264 K (51%; +264 K), or 135 K (26%; +84 K) with graphite, against 66 K. Those figures count as 650 °C the 2 that didn't grow below that, and the 7 that didn't decompose (1 with graphite)."], "members": [{"member": "NiSi(010)", "note": "None up to 923 K in rev-vdW-DF2 and RPBE. Any metal from the precursor by itself grows at this compound face's rates, though it would soon cover the face, so such growth may be false. The precursor's carbon has no sink in the model's main runs, so any that stays shuts the face, and limits the growth by assumption. A lack of deposition by the precursor alone, or a window's upper end, is therefore no sign that it's stable. Each functional takes free Ni(tmeda)Cl2 at its own lowest spin, with 0 unpaired electrons in rev-vdW-DF2, but 2 in r²SCAN+rVV10 and 2 in RPBE. On the face they all began from rev-vdW-DF2's spin, so one that favours another may bind it too weakly, by up to several tenths of an eV. Near or below the simulated amounts of Ni*, DFT's layers rebuild the face or react, so their saturation is unsure, and a real face may go on reacting.", "optB88-vdW": 723.0}, {"member": "NiSi(111)", "note": "None up to 923 K in rev-vdW-DF2, r²SCAN+rVV10, optB88-vdW and RPBE. Any metal from the precursor by itself grows at this compound face's rates, though it would soon cover the face, so such growth may be false. The precursor's carbon has no sink in the model's main runs, so any that stays shuts the face, and limits the growth by assumption. A lack of deposition by the precursor alone, or a window's upper end, is therefore no sign that it's stable. In the other limit, if its carbon can also become graphite with no barrier, which may be too easy, the precursor alone first goes on depositing at 650 °C in rev-vdW-DF2. Each functional takes free Ni(tmeda)Cl2 at its own lowest spin, with 0 unpaired electrons in rev-vdW-DF2, but 2 in r²SCAN+rVV10 and 2 in RPBE. On the face they all began from rev-vdW-DF2's spin, so one that favours another may bind it too weakly, by up to several tenths of an eV."}, {"member": "NiSi₂(111)", "note": "None up to 923 K in rev-vdW-DF2, r²SCAN+rVV10 and optB88-vdW. Any metal from the precursor by itself grows at this compound face's rates, though it would soon cover the face, so such growth may be false. The precursor's carbon has no sink in the model's main runs, so any that stays shuts the face, and limits the growth by assumption. A lack of deposition by the precursor alone, or a window's upper end, is therefore no sign that it's stable. In the other limit, if its carbon can also become graphite with no barrier, which may be too easy, the precursor alone first goes on depositing at 575 °C in rev-vdW-DF2. Each functional takes free Ni(tmeda)Cl2 at its own lowest spin, with 0 unpaired electrons in rev-vdW-DF2, but 2 in r²SCAN+rVV10 and 2 in RPBE. On the face they all began from rev-vdW-DF2's spin, so one that favours another may bind it too weakly, by up to several tenths of an eV. Near or below the simulated amounts of Ni* and Cl*, DFT's layers rebuild the face or react, so their saturation is unsure, and a real face may go on reacting.", "RPBE": 923.0}, {"member": "δ-Ni₂Si(100)", "note": "None up to 923 K in RPBE. Any metal from the precursor by itself grows at this compound face's rates, though it would soon cover the face, so such growth may be false. The precursor's carbon has no sink in the model's main runs, so any that stays shuts the face, and limits the growth by assumption. A lack of deposition by the precursor alone, or a window's upper end, is therefore no sign that it's stable. In the other limit, if its carbon can also become graphite with no barrier, which may be too easy, the precursor alone first goes on depositing at 350 °C in rev-vdW-DF2. NiCl2 leaves as fast as its vapour pressure in the model allows at 350 to 375 °C in r²SCAN+rVV10. That rate is an upper bound, and the pressure can be several powers of ten off, so any etching, onset or end of growth there is unsure. Each functional takes free Ni(tmeda)Cl2 at its own lowest spin, with 0 unpaired electrons in rev-vdW-DF2, but 2 in r²SCAN+rVV10 and 2 in RPBE. On the face they all began from rev-vdW-DF2's spin, so one that favours another may bind it too weakly, by up to several tenths of an eV.", "r²SCAN+rVV10": 598.0, "optB88-vdW": 648.0}]}, {"quantity": "the lowest temperature at which the precursor by itself goes on depositing if its carbon can also become graphite with no barrier, in K", "methods_and_checks": ["Our own mean-field simulations of thermal ALD on one face of the film, every 25 °C from 50 to 650 °C, with rate constants from plane-wave DFT: rev-vdW-DF2's structures and vibrations, and each functional's single points. The model has only the film's own surface and buries free carbon only where a quantity says so, so it can miss the decomposition that ends a real window. It assumes that by-products never return, so that an uphill cycle can run, that a dose of Si or B limits itself, and that just one layer of a compound film can react in a cycle, and mixes freely. It also assumes that H and a co-reactant's own species don't crowd the precursor's, though in DFT's layers they do. Many windows rest on that, so a note gives rev-vdW-DF2's value with shared crowding where it differs. Each cycle has its own list of steps, whose choice can change a carbon-bearing precursor's growth hundreds of times, and decide whether there is any. A full layer can jam, since a step's products need their whole size in it, which can give a false lack of growth. Growth can be very sensitive to those sizes: making one residue 7% smaller cut one cycle's a hundredfold, and giving fragments that differ only in H their own sizes, in place of one, moved some onsets by over 200 K, in several functionals alike. Growth counts as the film's where it's near its composition, the precursor doesn't go on depositing with its residues, and no one foreign solid stays favoured, with over one atom a nm² of its foreign elements on the face, through all the doses (in unlimited growth, the precursor's) of the last cycle, or of most of the last ones where they swing. One usually is after some dose, so a real film may be impure. Growth doesn't count as self-limited where a longer dose of the precursor, or of a co-reactant with Al or Zn, was found to raise the deposit steeply, to several layers. All four functionals put every checked deposition from a halide, a carbonyl or RuO4 too far uphill, by about half of its enthalpy's mean size, so a lack of growth, or etching, may be false even where they agree. This model missed our pass mark against published processes (70% of each outcome right, and temperatures within 50 K, better than guessing their median and 75% in order). So did an earlier version, whose cases guided its changes. It ran at its own doses, on flat faces, and is fitted to no case, but wasn't built blind to any. Growth counted, self-limited or not, at any temperature that the paper tried, unless one foreign solid stayed favoured. The figures are rev-vdW-DF2's. Its new cases are too few for a pass. Of 6 processes that grew the metal, it grew it in 3, but all of those are just old cases with one more dose. In 6 that grew an oxide or a nitride, it grew no metal, but nothing else either. For 7 precursors, its temperatures of decomposition were a mean 219 K from the published ones (42% of the absolute temperature; +162 K with its sign), or 120 K (23%; +40 K) if their carbon can become graphite, against 85 K for guessing their median. Many of the published ones are only upper bounds, and one is disputed. On the old cases, which are no test of the changes, it grew the metal in 19 of the 24 that did (RPBE in 4, and rev-vdW-DF2 in 2 if every adsorbate crowds every other), and wrongly in 3 of the 11 that didn't. It was off by 78 K (16%; +58 K) in 18 lowest reported temperatures of growth, against 47 K for guessing, and by 267 K (50%; +255 K) in 8 of decomposition, or 126 K (24%; +37 K) with graphite, against 86 K. Temperatures outside 50 to 650 °C count as those ends, and without graphite 9 of the 15 precursors didn't decompose below 650 °C. Most of the processes that grew the metal burn the ligands of Ru, Rh or Ir, and none confirms the model's growth from a chloride, or of a silicide or an aluminide. The model also missed our pass mark on published processes for Co, Cu, Ni, Pt, W and four nitrides, with no silicide or aluminide among them. They were listed beforehand, but the model was then changed after runs on closely related cycles, and a few weren't calculated. In rev-vdW-DF2 it grew the metal in 13 of 15 that did (7 if every adsorbate crowds every other, and 4 in RPBE), though two of those were only a Cu precursor's own decomposition. The count stayed at 13 until more of nitrogen's steps were added, which made it 14, but that came after these results had been seen, so the gain is no test. It grew the metal in just 2 of 12 more that had been set aside as poorer tests. It grew a conducting nitride in 2 of 10 that did, and only from 450 °C. Of 28 that gave an oxide, another nitride or nothing, it wrongly grew the conductor in 11 (4 with that crowding), and nothing in 14. With O₂ or O₃ as the only co-reactant, all 12 processes of Co, Cu, Ni and W really gave oxides, but it gave the metal in 7. It was off by a mean 122 K (23% of the absolute temperature; +89 K with its sign) in 11 lowest reported temperatures of growth, most of all on the nitrides, against 79 K for guessing their median. In 11 temperatures of decomposition, many only bounds and none on Cu or Ni, it was off by 264 K (51%; +264 K), or 135 K (26%; +84 K) with graphite, against 66 K. Those figures count as 650 °C the 2 that didn't grow below that, and the 7 that didn't decompose (1 with graphite)."], "members": [{"member": "NiSi(010)", "note": "Any metal from the precursor by itself grows at this compound face's rates, though it would soon cover the face, so such growth may be false. The precursor's carbon has no sink in the model's main runs, so any that stays shuts the face, and limits the growth by assumption. A lack of deposition by the precursor alone, or a window's upper end, is therefore no sign that it's stable. Each functional takes free Ni(tmeda)Cl2 at its own lowest spin, with 0 unpaired electrons in rev-vdW-DF2, but 2 in r²SCAN+rVV10 and 2 in RPBE. On the face they all began from rev-vdW-DF2's spin, so one that favours another may bind it too weakly, by up to several tenths of an eV. Near or below the simulated amounts of Ni*, DFT's layers rebuild the face or react, so their saturation is unsure, and a real face may go on reacting."}, {"member": "NiSi(111)", "note": "No temperature can be given in r²SCAN+rVV10. With shared crowding, 898 K. Any metal from the precursor by itself grows at this compound face's rates, though it would soon cover the face, so such growth may be false. The precursor's carbon has no sink in the model's main runs, so any that stays shuts the face, and limits the growth by assumption. A lack of deposition by the precursor alone, or a window's upper end, is therefore no sign that it's stable. In the other limit, if its carbon can also become graphite with no barrier, which may be too easy, the precursor alone first goes on depositing at 650 °C in rev-vdW-DF2. Each functional takes free Ni(tmeda)Cl2 at its own lowest spin, with 0 unpaired electrons in rev-vdW-DF2, but 2 in r²SCAN+rVV10 and 2 in RPBE. On the face they all began from rev-vdW-DF2's spin, so one that favours another may bind it too weakly, by up to several tenths of an eV.", "rev-vdW-DF2": 923.0, "optB88-vdW": 898.0, "RPBE": 848.0}, {"member": "NiSi₂(111)", "note": "With shared crowding, 898 K. Any metal from the precursor by itself grows at this compound face's rates, though it would soon cover the face, so such growth may be false. The precursor's carbon has no sink in the model's main runs, so any that stays shuts the face, and limits the growth by assumption. A lack of deposition by the precursor alone, or a window's upper end, is therefore no sign that it's stable. In the other limit, if its carbon can also become graphite with no barrier, which may be too easy, the precursor alone first goes on depositing at 575 °C in rev-vdW-DF2. Each functional takes free Ni(tmeda)Cl2 at its own lowest spin, with 0 unpaired electrons in rev-vdW-DF2, but 2 in r²SCAN+rVV10 and 2 in RPBE. On the face they all began from rev-vdW-DF2's spin, so one that favours another may bind it too weakly, by up to several tenths of an eV. Near or below the simulated amounts of Ni* and Cl*, DFT's layers rebuild the face or react, so their saturation is unsure, and a real face may go on reacting.", "rev-vdW-DF2": 848.0, "r²SCAN+rVV10": 848.0, "optB88-vdW": 848.0, "RPBE": 723.0}, {"member": "δ-Ni₂Si(100)", "note": "With shared crowding, 673 K. Any metal from the precursor by itself grows at this compound face's rates, though it would soon cover the face, so such growth may be false. The precursor's carbon has no sink in the model's main runs, so any that stays shuts the face, and limits the growth by assumption. A lack of deposition by the precursor alone, or a window's upper end, is therefore no sign that it's stable. In the other limit, if its carbon can also become graphite with no barrier, which may be too easy, the precursor alone first goes on depositing at 350 °C in rev-vdW-DF2. NiCl2 leaves as fast as its vapour pressure in the model allows at 350 to 375 °C in r²SCAN+rVV10. That rate is an upper bound, and the pressure can be several powers of ten off, so any etching, onset or end of growth there is unsure. Each functional takes free Ni(tmeda)Cl2 at its own lowest spin, with 0 unpaired electrons in rev-vdW-DF2, but 2 in r²SCAN+rVV10 and 2 in RPBE. On the face they all began from rev-vdW-DF2's spin, so one that favours another may bind it too weakly, by up to several tenths of an eV.", "rev-vdW-DF2": 623.0, "r²SCAN+rVV10": 723.0, "optB88-vdW": 673.0, "RPBE": 848.0}]}, {"quantity": "the width of the film's window of self-limited growth up to 400 °C, in K (25 for each temperature in it)", "methods_and_checks": ["Our own mean-field simulations of thermal ALD on one face of the film, every 25 °C from 50 to 650 °C, with rate constants from plane-wave DFT: rev-vdW-DF2's structures and vibrations, and each functional's single points. The model has only the film's own surface and buries free carbon only where a quantity says so, so it can miss the decomposition that ends a real window. It assumes that by-products never return, so that an uphill cycle can run, that a dose of Si or B limits itself, and that just one layer of a compound film can react in a cycle, and mixes freely. It also assumes that H and a co-reactant's own species don't crowd the precursor's, though in DFT's layers they do. Many windows rest on that, so a note gives rev-vdW-DF2's value with shared crowding where it differs. Each cycle has its own list of steps, whose choice can change a carbon-bearing precursor's growth hundreds of times, and decide whether there is any. A full layer can jam, since a step's products need their whole size in it, which can give a false lack of growth. Growth can be very sensitive to those sizes: making one residue 7% smaller cut one cycle's a hundredfold, and giving fragments that differ only in H their own sizes, in place of one, moved some onsets by over 200 K, in several functionals alike. Growth counts as the film's where it's near its composition, the precursor doesn't go on depositing with its residues, and no one foreign solid stays favoured, with over one atom a nm² of its foreign elements on the face, through all the doses (in unlimited growth, the precursor's) of the last cycle, or of most of the last ones where they swing. One usually is after some dose, so a real film may be impure. Growth doesn't count as self-limited where a longer dose of the precursor, or of a co-reactant with Al or Zn, was found to raise the deposit steeply, to several layers. All four functionals put every checked deposition from a halide, a carbonyl or RuO4 too far uphill, by about half of its enthalpy's mean size, so a lack of growth, or etching, may be false even where they agree. This model missed our pass mark against published processes (70% of each outcome right, and temperatures within 50 K, better than guessing their median and 75% in order). So did an earlier version, whose cases guided its changes. It ran at its own doses, on flat faces, and is fitted to no case, but wasn't built blind to any. Growth counted, self-limited or not, at any temperature that the paper tried, unless one foreign solid stayed favoured. The figures are rev-vdW-DF2's. Its new cases are too few for a pass. Of 6 processes that grew the metal, it grew it in 3, but all of those are just old cases with one more dose. In 6 that grew an oxide or a nitride, it grew no metal, but nothing else either. For 7 precursors, its temperatures of decomposition were a mean 219 K from the published ones (42% of the absolute temperature; +162 K with its sign), or 120 K (23%; +40 K) if their carbon can become graphite, against 85 K for guessing their median. Many of the published ones are only upper bounds, and one is disputed. On the old cases, which are no test of the changes, it grew the metal in 19 of the 24 that did (RPBE in 4, and rev-vdW-DF2 in 2 if every adsorbate crowds every other), and wrongly in 3 of the 11 that didn't. It was off by 78 K (16%; +58 K) in 18 lowest reported temperatures of growth, against 47 K for guessing, and by 267 K (50%; +255 K) in 8 of decomposition, or 126 K (24%; +37 K) with graphite, against 86 K. Temperatures outside 50 to 650 °C count as those ends, and without graphite 9 of the 15 precursors didn't decompose below 650 °C. Most of the processes that grew the metal burn the ligands of Ru, Rh or Ir, and none confirms the model's growth from a chloride, or of a silicide or an aluminide. The model also missed our pass mark on published processes for Co, Cu, Ni, Pt, W and four nitrides, with no silicide or aluminide among them. They were listed beforehand, but the model was then changed after runs on closely related cycles, and a few weren't calculated. In rev-vdW-DF2 it grew the metal in 13 of 15 that did (7 if every adsorbate crowds every other, and 4 in RPBE), though two of those were only a Cu precursor's own decomposition. The count stayed at 13 until more of nitrogen's steps were added, which made it 14, but that came after these results had been seen, so the gain is no test. It grew the metal in just 2 of 12 more that had been set aside as poorer tests. It grew a conducting nitride in 2 of 10 that did, and only from 450 °C. Of 28 that gave an oxide, another nitride or nothing, it wrongly grew the conductor in 11 (4 with that crowding), and nothing in 14. With O₂ or O₃ as the only co-reactant, all 12 processes of Co, Cu, Ni and W really gave oxides, but it gave the metal in 7. It was off by a mean 122 K (23% of the absolute temperature; +89 K with its sign) in 11 lowest reported temperatures of growth, most of all on the nitrides, against 79 K for guessing their median. In 11 temperatures of decomposition, many only bounds and none on Cu or Ni, it was off by 264 K (51%; +264 K), or 135 K (26%; +84 K) with graphite, against 66 K. Those figures count as 650 °C the 2 that didn't grow below that, and the 7 that didn't decompose (1 with graphite)."], "members": [{"member": "NiSi(010)", "note": "At 275 °C in rev-vdW-DF2; 300 °C in optB88-vdW; 275 °C in RPBE the deposit's ratio of Si to Ni is over an eighth off 1, so some or all of it is another silicide or the metal, though it counts as NiSi. Any metal from the precursor by itself grows at this compound face's rates, though it would soon cover the face, so such growth may be false. The precursor's carbon has no sink in the model's main runs, so any that stays shuts the face, and limits the growth by assumption. A lack of deposition by the precursor alone, or a window's upper end, is therefore no sign that it's stable. Each functional takes free Ni(tmeda)Cl2 at its own lowest spin, with 0 unpaired electrons in rev-vdW-DF2, but 2 in r²SCAN+rVV10 and 2 in RPBE. On the face they all began from rev-vdW-DF2's spin, so one that favours another may bind it too weakly, by up to several tenths of an eV. In rev-vdW-DF2 at 175 to 400 °C a dose converts or removes nearly all of the main solid in the one layer within reach, so with a deeper reach it might go on. Near or below the simulated amounts of Ni*, DFT's layers rebuild the face or react, so their saturation is unsure, and a real face may go on reacting.", "rev-vdW-DF2": 125.0, "optB88-vdW": 125.0}, {"member": "NiSi(111)", "note": "With shared crowding, 75 K. At 325 and 475 °C in rev-vdW-DF2; 325 and 400 °C in r²SCAN+rVV10; 350 and 475 °C in optB88-vdW; 525 and 625 °C in RPBE the deposit's ratio of Si to Ni is over an eighth off 1, so some or all of it is another silicide or the metal, though it counts as NiSi. Any metal from the precursor by itself grows at this compound face's rates, though it would soon cover the face, so such growth may be false. The precursor's carbon has no sink in the model's main runs, so any that stays shuts the face, and limits the growth by assumption. A lack of deposition by the precursor alone, or a window's upper end, is therefore no sign that it's stable. In the other limit, if its carbon can also become graphite with no barrier, which may be too easy, the precursor alone first goes on depositing at 650 °C in rev-vdW-DF2. Each functional takes free Ni(tmeda)Cl2 at its own lowest spin, with 0 unpaired electrons in rev-vdW-DF2, but 2 in r²SCAN+rVV10 and 2 in RPBE. On the face they all began from rev-vdW-DF2's spin, so one that favours another may bind it too weakly, by up to several tenths of an eV. In rev-vdW-DF2 at 350 to 400 °C a dose converts or removes nearly all of the main solid in the one layer within reach, so with a deeper reach it might go on.", "optB88-vdW": 75.0, "RPBE": 0.0}, {"member": "NiSi₂(111)", "note": "Any metal from the precursor by itself grows at this compound face's rates, though it would soon cover the face, so such growth may be false. The precursor's carbon has no sink in the model's main runs, so any that stays shuts the face, and limits the growth by assumption. A lack of deposition by the precursor alone, or a window's upper end, is therefore no sign that it's stable. In the other limit, if its carbon can also become graphite with no barrier, which may be too easy, the precursor alone first goes on depositing at 575 °C in rev-vdW-DF2. Each functional takes free Ni(tmeda)Cl2 at its own lowest spin, with 0 unpaired electrons in rev-vdW-DF2, but 2 in r²SCAN+rVV10 and 2 in RPBE. On the face they all began from rev-vdW-DF2's spin, so one that favours another may bind it too weakly, by up to several tenths of an eV. Near or below the simulated amounts of Ni* and Cl*, DFT's layers rebuild the face or react, so their saturation is unsure, and a real face may go on reacting.", "rev-vdW-DF2": 0.0, "r²SCAN+rVV10": 0.0, "optB88-vdW": 0.0, "RPBE": 0.0}, {"member": "δ-Ni₂Si(100)", "note": "Any metal from the precursor by itself grows at this compound face's rates, though it would soon cover the face, so such growth may be false. The precursor's carbon has no sink in the model's main runs, so any that stays shuts the face, and limits the growth by assumption. A lack of deposition by the precursor alone, or a window's upper end, is therefore no sign that it's stable. In the other limit, if its carbon can also become graphite with no barrier, which may be too easy, the precursor alone first goes on depositing at 350 °C in rev-vdW-DF2. NiCl2 leaves as fast as its vapour pressure in the model allows at 350 to 375 °C in r²SCAN+rVV10. That rate is an upper bound, and the pressure can be several powers of ten off, so any etching, onset or end of growth there is unsure. Each functional takes free Ni(tmeda)Cl2 at its own lowest spin, with 0 unpaired electrons in rev-vdW-DF2, but 2 in r²SCAN+rVV10 and 2 in RPBE. On the face they all began from rev-vdW-DF2's spin, so one that favours another may bind it too weakly, by up to several tenths of an eV. At 50 °C in r²SCAN+rVV10 the cycles don't settle, but swing, and their mean is given. Such swings need the model's uniform layer, and may not be real. In rev-vdW-DF2 at 50 to 400 °C a dose converts or removes nearly all of the main solid in the one layer within reach, so with a deeper reach it might go on. Near or below the simulated amounts of Si*, DFT's layers rebuild the face or react, so their saturation is unsure, and a real face may go on reacting.", "rev-vdW-DF2": 0.0, "r²SCAN+rVV10": 0.0, "optB88-vdW": 0.0, "RPBE": 0.0}]}]}